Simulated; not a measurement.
{"formula": "MgGa2Te4", "space_group": "I422", "property": "phonon spectrum", "method": {"name": "harmonic phonons by finite displacements in r²SCAN+rVV10", "program": "Our DFT code for the forces and phonopy 4.13 for the interpolation, with our own scripts for the force constants and sums", "known_error": "In our tests of r²SCAN, 11 of 136 crystals with a measured structure had an imaginary mode, and in 7 crystals whose lowest mode was at 20i to 73i cm⁻¹, VASP's lay within 9 cm⁻¹ of it."}, "notes": ["The force constants are from frozen waves at 4 distinct wavevectors, on a superlattice that is at least 12 Å across.", "The band gap in r²SCAN+rVV10 is too small for Born charges, so the LO–TO splitting is left out near Γ, and the top of each band of modes may be too low. So may the highest frequency, and any gap between the bands may be too wide or not be real.", "The zone's boundary is listed only where a wave doubles the cell.", "In a metal an imaginary mode can depend on the functional: in our test on a compound without moments, one of about 70i cm⁻¹ in r²SCAN was a real 75 in PBEsol.", "The k-points can move a metal's low modes far: in our tests a denser mesh raised one by half in one metal, and made a large imaginary one real in another.", "The dispersion's lines are in the reciprocal axes of the conventional cell, and run from Γ up to the wave that doubles the primitive cell. A point with * is interpolated, which is least sure for the lowest branches, and can make a real mode imaginary. Without the LO–TO splitting, its longitudinal modes may be too low at ζ = 0, and any interpolated point is less sure.", "A negative frequency is an imaginary one.", "Wavevectors q are in the reciprocal axes of the conventional cell.", "The values leave out spin–orbit coupling."], "caution": "Some of these results are doubtful; see the notes after them.", "structure": {"cell": {"a": 7.878, "c": 6.623}, "sites": [["Mg", "2a", 0, 0, 0], ["Ga", "4c", 0, 0.5, 0], ["Te", "8j", 0.1835, 0.6835, 0.25]], "relaxed_in": "r²SCAN+rVV10", "starting_structure": "a guess, made by putting other elements into another crystal's structure, and relaxing or resizing it with learned potentials"}, "values": {"has_imaginary_modes": true, "most_imaginary_frequency_cm-1": -116, "most_imaginary_at": "Γ", "highest_frequency_cm-1": 245, "optical_frequencies_at_gamma_cm-1": [-116, -70, -70, 38, 65, 72, 72, 86, 86, 106, 111, 143, 181, 181, 188, 206, 206, 240], "frequencies_at_zone_boundary_cm-1": {"q = (1/2, 0, 1/2)": [-98, -41, -28, 40, 57, 61, 61, 69, 75, 77, 79, 82, 89, 134, 135, 179, 181, 210, 217, 220, 222], "q = (1/2, 1/2, 0)": [-93, -76, 17, 29, 49, 53, 66, 73, 75, 76, 84, 105, 113, 120, 147, 176, 181, 188, 206, 217, 244], "q = (0, 0, 1)": [-48, -33, -33, -32, 60, 64, 64, 66, 66, 89, 96, 96, 105, 128, 151, 176, 176, 188, 224, 224, 245]}, "dispersion_cm-1": {"(ζ, 0, 0)": {"ζ = 0": [-116, -70, -70, 0, 0, 0, 38, 65, 72, 72, 86, 86, 106, 111, 143, 181, 181, 188, 206, 206, 240], "ζ = 1/4*": [-109, -54, -53, -17, 12, 23, 57, 62, 69, 72, 84, 84, 112, 112, 144, 180, 180, 188, 207, 208, 241], "ζ = 1/2*": [-89, -25, -24, 28, 37, 44, 56, 60, 71, 78, 84, 86, 112, 121, 147, 178, 179, 188, 213, 214, 242], "ζ = 3/4*": [-59, -41, -23, 17, 52, 60, 61, 63, 68, 87, 91, 94, 108, 127, 150, 176, 177, 188, 221, 221, 244], "ζ = 1": [-48, -33, -33, -32, 60, 64, 64, 66, 66, 89, 96, 96, 105, 128, 151, 176, 176, 188, 224, 224, 245]}, "(ζ, ζ, 0)": {"ζ = 0": [-116, -70, -70, 0, 0, 0, 38, 65, 72, 72, 86, 86, 106, 111, 143, 181, 181, 188, 206, 206, 240], "ζ = 1/8*": [-113, -71, -50, -25, 14, 24, 49, 63, 70, 73, 85, 85, 110, 112, 144, 180, 181, 188, 206, 207, 241], "ζ = 1/4*": [-105, -73, -29, 25, 45, 52, 56, 60, 67, 74, 84, 85, 112, 115, 145, 178, 181, 188, 206, 211, 242], "ζ = 3/8*": [-97, -75, -18, 32, 50, 56, 60, 72, 73, 75, 84, 98, 112, 119, 146, 176, 181, 188, 206, 215, 243], "ζ = 1/2": [-93, -76, 17, 29, 49, 53, 66, 73, 75, 76, 84, 105, 113, 120, 147, 176, 181, 188, 206, 217, 244]}, "(0, 0, ζ)": {"ζ = 0": [-116, -70, -70, 0, 0, 0, 38, 65, 72, 72, 86, 86, 106, 111, 143, 181, 181, 188, 206, 206, 240], "ζ = 1/4*": [-103, -70, -68, 17, 30, 38, 50, 66, 68, 70, 82, 84, 91, 128, 137, 180, 183, 200, 206, 211, 235], "ζ = 1/2*": [-73, -64, -56, -21, 28, 49, 64, 68, 72, 77, 81, 88, 98, 130, 140, 180, 182, 209, 218, 220, 222], "ζ = 3/4*": [-48, -43, -41, -34, 41, 55, 58, 73, 74, 86, 87, 100, 103, 127, 148, 178, 178, 198, 217, 226, 239], "ζ = 1": [-48, -33, -33, -32, 60, 64, 64, 66, 66, 89, 96, 96, 105, 128, 151, 176, 176, 188, 224, 224, 245]}}, "density_of_states": {"bin_width_cm-1": 20, "percent_of_modes": [2, 5, 10, 18, 12, 3, 6, 3, 6, 6, 11, 4, 2], "percent_imaginary": 13.3}, "mean_frequency_cm-1": null, "zero_point_energy_meV_per_atom": null, "vibrational_entropy_J_per_K_mol_atoms": null, "isochoric_heat_capacity_J_per_K_mol_atoms": null}, "ground_state": {"method": "r²SCAN+rVV10", "program": "our DFT code", "energy_above_hull_meV_per_atom": 172, "magnetic_order": "none"}, "notes_on_the_results": {"notes": ["With so small a gap the electrons are smeared by 0.15 eV, as a metal's are, which can put some of them across it.", "There are imaginary modes at 4 of the 4 wavevectors that were calculated. The lowest calculated mode is 116i cm⁻¹ at Γ. It has 94% of its kinetic energy on Mg, and moves the atoms mostly along c. Mg moves furthest. So the crystal, as calculated, would distort at 0 K, unless zero-point motion prevents it. Heat can make such a structure stable, which harmonic phonons can't show.", "The sums over the modes don't count as values, since they need every mode to be real. With every imaginary mode, which is 13.3% of all, taken as a real one of the same size, the sums over the zone give a mean frequency of 111 cm⁻¹, a zero-point energy of 20.6 meV per atom, and at 298 K an entropy of 46.2 and a heat capacity of 24.2 J/(K·mol of atoms). The lowest gap in the spectrum runs from 151 to 176 cm⁻¹.", "It's calculated as a metal, without LO–TO splitting, so if the real crystal has a gap, the top of each band of modes may be too low.", "The remaining notes are on the crystal's structure and ground state.", "The crystal lies 172 meV per atom above another structure of this formula, one built by analogy with a form of ZnGa₂Te₄, in space group I-4.", "In r²SCAN+rVV10, a gap as narrow as this crystal's is often half the real one, or less."]}, "run_times": {"this_property": ["Our DFT code, r²SCAN+rVV10 single point (7 atoms, 8×8×8 k-mesh): 37 s on 4 vCPUs (Intel Xeon).", "Our DFT code, r²SCAN+rVV10 single point, 29 runs: from 26 s (7 atoms, 8×8×8 k-mesh) to 2.2 min (14 atoms, 256 k-points) on 16 vCPUs (Intel Xeon), summing to 30 min.", "phonopy, phonon spectrum and thermal properties from given force constants (7 atoms): 1 s on 4 vCPUs (AMD EPYC).", "phonopy, phonon density of states from given force constants (7 atoms): 2 s on 4 vCPUs (AMD EPYC).", "phonopy, phonon dispersion from given force constants (7 atoms): 1 s on 4 vCPUs (AMD EPYC).", "Together these used 8.1 vCPU-hours."]}}